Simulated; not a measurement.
{"property": "how strain changes a point defect's energies", "host": "polar orthorhombic HfO2", "formula": "HfO2", "defect": "Al on a site of Hf paired with Si on a site of Hf", "symbol": "Al_Hf–Si_Hf", "method": "Plane-wave PAW DFT, in a supercell of 144 sites with one k-point away from Γ, Gaussian smearing of 0.01 eV and no symmetry, at 0 K and without vibrations, dispersion or spin–orbit coupling. Each charge starts from its own lowest site, structure and spin, which a search of many sites, rebonded shapes and random moves had found in r²SCAN and HSE06, without strain and with an older build. HSE06 relaxed the atoms to 0.005 eV/Å without strain, and to 0.01 at each strain of the series. DD-r²SCAN and r²SCAN each moved the atoms again, without strain. Each method has its own lattice and elastic constants, and its cutoff's middle is 510 eV in HSE06, 570 eV in DD-r²SCAN and 570 eV in r²SCAN. DD-r²SCAN is a dielectric-dependent global hybrid on r²SCAN, whose 21.2% of exact exchange is the inverse of r²SCAN's optical permittivity. Each relaxed cell was searched for lower electronic states. A strained one starts from the unstrained structure and magnetic order, so another form may come lower under strain. Dipoles come from the stress less the perfect supercell's, averaged over the defect's own symmetry. Charged formation energies have Kumagai and Oba's correction, with r²SCAN's static permittivity and its slope in the strain. Their dipoles take the band edge's own slope, in place of the program's estimated offset.", "known_error": "Against measurements, and as a share of their mean size, HSE06 missed the volumes of 12 dopants in Si, Ge, GaAs and diamond by 20% on average, the pressure shifts of 16 levels in Si, Ge, GaAs and InP by 19%, and the traceless dipoles of 6 defects in Si and diamond by 26%, with every clear sign right. Most of those levels' shifts are largely the band's own. No other host was checked, and so no oxide or nitride.", "definitions": "Strain and stress are positive in tension. The conventional cell's a lies along x and its b in the plane of x and y, and tensors are listed as xx, yy, zz, yz, xz and xy. The elastic dipole is minus the formation energy's slope in the strain, with the atoms' chemical potentials fixed. The relaxation volume is that energy's slope in the pressure, where 1 Å³ is 6.24 meV/GPa. It's the crystal's change of volume at a fixed number of sites. An atom's listed neighbours are only its nearest, and may leave out bonds that are over about a tenth longer. A charged defect's values depend on where its electrons go, and have the Fermi level tied to the valence band's top unless they name the conduction band. Where a strain splits either edge, dipoles and slopes take its mean, while the series takes the highest valence state and the lowest conduction one. Under biaxial strain the crystal is a film on the named plane with a free face, and under uniaxial stress a bar along the named direction with free sides, both by linear elasticity. The values hold only for the printed form and its copies under the host's symmetry. Any form on an unlike site or along an unlike bond wasn't strained, though it can lie close in energy and have slopes of the other sign.", "notes": ["By the search it can also take the charge 0, +1 and +2, at which it wasn't strained."], "host_crystal": {"space_group": "Pca2_1", "a_b_c_Å": {"HSE06": [5.245, 5.034, 5.061], "DD-r²SCAN": [5.226, 5.017, 5.043], "r²SCAN": [5.246, 5.03, 5.059]}, "volume_per_atom_Å3": {"HSE06": 11.14, "DD-r²SCAN": 11.02, "r²SCAN": 11.12}, "bulk_modulus_GPa": {"HSE06": 222, "DD-r²SCAN": 235, "r²SCAN": 223}, "elastic_constants_in_HSE06_GPa": {"C11": 384, "C12": 146, "C13": 108, "C22": 425, "C23": 134, "C33": 416, "C44": 100, "C55": 93, "C66": 137}, "band_gap_eV": {"HSE06": 6.09, "DD-r²SCAN": 6.9, "r²SCAN": 4.94}, "gap_under_pressure_meV_per_GPa": {"HSE06": 8.8, "DD-r²SCAN": 11.3, "r²SCAN": 11.1}, "dipole_to_add_per_unit_charge_for_the_conduction_band_in_HSE06_eV": [-0.1, 2.9, 3.4, 0.0, 0.0, 0.0]}, "states": [{"charge": -1, "net_spin_μB": 0, "structure_in_HSE06": {"point_group_within_0.1_Å": "1", "in_words": "One Si has 4 O at 1.63 to 1.69 Å, and lies 0.86 Å from a site of Hf, which in the perfect crystal has 7 neighbours at a mean 2.15 Å. One Al has 6 O at 1.88 to 2.02 Å, and lies 0.34 Å from a site of Hf, which in the perfect crystal has 7 neighbours at a mean 2.15 Å. The host's other largest moves are O by 0.73 Å, O by 0.44 Å, O by 0.35 Å and O by 0.35 Å.", "nearest_atoms_Å": ["Si -1.21 1.00 -0.19", "Al 1.21 -1.00 0.19", "O -2.45 0.11 -0.75", "O 0.17 0.26 -0.75", "O -1.13 0.74 1.46", "O -0.93 2.41 -1.07", "O 1.50 0.03 1.76", "O 2.21 -2.29 1.25", "O 2.69 -0.01 -0.67", "O 1.86 -2.27 -1.20", "O -0.32 -1.94 1.10", "O -0.86 -2.21 -1.45"]}, "Bader_charges_and_volumes_in_HSE06": "Si +3.28 e and 3.1 Å³; Al +2.59 e and 3.4 Å³; the perfect host's Hf +2.78 e and 9.7 Å³; the perfect host's O -1.39 e and 11.9 Å³", "elastic_dipole_eV": {"HSE06": [8.8, -0.2, -3.2, 9.4, 8.2, -1.2], "DD-r²SCAN": [7.9, -0.7, -3.4, 9.6, 8.2, -1.4], "r²SCAN": [8.5, -0.2, -3.2, 9.1, 7.8, -1.2]}, "relaxation_volume_Å3": {"HSE06": 1.5, "DD-r²SCAN": 1.0, "r²SCAN": 1.3}, "relaxation_volume_with_the_Fermi_level_at_the_conduction_band_Å3": {"HSE06": 0.1, "DD-r²SCAN": -0.9, "r²SCAN": -0.5}, "slopes_of_the_formation_energy": {"meV_per_%_of_biaxial_strain": {"(0 0 1)": {"HSE06": -105, "DD-r²SCAN": -93, "r²SCAN": -102}}, "meV_per_%_of_strain_under_uniaxial_stress": {"[1 0 0]": {"HSE06": -94, "DD-r²SCAN": -87, "r²SCAN": -91}}}}, {"charge": -3, "net_spin_μB": 0, "structure_in_HSE06": {"point_group_within_0.1_Å": "1", "in_words": "One Si has 3 O at 1.68 to 1.72 Å, and lies 0.93 Å from a site of Hf, which in the perfect crystal has 7 neighbours at a mean 2.15 Å. One Al has 6 O at 1.81 to 2.00 Å, and lies 0.38 Å from a site of Hf, which in the perfect crystal has 7 neighbours at a mean 2.15 Å. The host's other largest moves are O by 0.64 Å, O by 0.58 Å, O by 0.43 Å and Hf by 0.39 Å.", "nearest_atoms_Å": ["Al 1.23 -0.98 0.20", "Si -1.22 0.98 -0.20", "O -2.45 -0.07 -0.66", "O 0.17 0.15 -0.74", "O -1.11 0.73 1.51", "O 1.49 0.08 1.77", "O 2.23 -2.25 1.23", "O 2.73 0.01 -0.62", "O -0.30 -1.93 1.07", "O 1.88 -2.23 -1.23", "Hf 0.34 1.73 -2.30", "O -0.88 -2.20 -1.50", "O -0.34 3.59 -1.52"]}, "Bader_charges_and_volumes_in_HSE06": "Si +1.98 e and 10.2 Å³; Al +2.59 e and 3.3 Å³", "elastic_dipole_eV": {"HSE06": [10.3, 22.7, 7.8, 3.4, 6.2, 1.8], "DD-r²SCAN": [10.1, 23.6, 8.1, 3.7, 6.9, 1.8], "r²SCAN": [10.1, 22.5, 8.0, 3.3, 6.4, 1.9]}, "relaxation_volume_Å3": {"HSE06": 9.4, "DD-r²SCAN": 9.1, "r²SCAN": 9.3}, "relaxation_volume_with_the_Fermi_level_at_the_conduction_band_Å3": {"HSE06": 5.2, "DD-r²SCAN": 3.7, "r²SCAN": 4.0}, "slopes_of_the_formation_energy": {"meV_per_%_of_biaxial_strain": {"(0 0 1)": {"HSE06": -285, "DD-r²SCAN": -289, "r²SCAN": -279}}, "meV_per_%_of_strain_under_uniaxial_stress": {"[1 0 0]": {"HSE06": -23, "DD-r²SCAN": -15, "r²SCAN": -20}}}}], "levels": [{"transition": "(-1/-3)", "above_the_valence_band_eV": {"HSE06": 5.19, "DD-r²SCAN": 5.71, "r²SCAN": 4.4}, "growth_of_its_distance_from_the_valence_band_meV_per_GPa": {"HSE06": 25, "DD-r²SCAN": 26, "r²SCAN": 25}, "growth_of_its_distance_from_the_conduction_band_meV_per_GPa": {"HSE06": -16, "DD-r²SCAN": -14, "r²SCAN": -14}}], "agreement_of_the_methods": "Each of the defect's volumes and slopes has 3 methods. Of the 10 that aren't close to zero, they differ on the sign of 1 (the volume of the charge -1 at the conduction band), and their range is a median 12% of the largest size. They agree on the order of the charges' volumes.", "series_in_HSE06": {"hydrostatic_pressure": {"volume_change_%": [-1.5, 0.0, 1.5], "pressure_GPa": [3.48, 0.0, -3.15], "band_gap_eV": [6.121, 6.085, 6.062], "charge_-1": {"change_in_formation_energy_meV": [14, 0, -40], "mean_distance_from_Si_to_its_4_nearest_O_Å": [1.66, 1.66, 1.66], "mean_distance_from_Al_to_its_6_nearest_O_Å": [1.949, 1.955, 1.96]}, "charge_-3": {"change_in_formation_energy_meV": [178, 0, -197], "mean_distance_from_Si_to_its_3_nearest_O_Å": [1.708, 1.704, 1.702], "mean_distance_from_Al_to_its_6_nearest_O_Å": [1.933, 1.937, 1.94]}, "(-1/-3)_above_the_valence_band_eV": [5.276, 5.193, 5.115]}, "biaxial_strain_on_(0 0 1)": {"strain_%": [-2.0, -1.0, 0.0, 1.0, 2.0], "stress_GPa": [-10.51, -5.04, 0.0, 4.52, 8.34], "volume_change_per_unit_strain": 1.42, "band_gap_eV": [6.093, 6.098, 6.085, 6.081, 6.102], "rise_of_the_valence_top_beyond_its_mean_slope_meV": [17, -2, 0, -3, -18], "charge_-1": {"change_in_formation_energy_meV": [28, 62, 0, -138, -343], "mean_distance_from_Si_to_its_4_nearest_O_Å": [1.664, 1.662, 1.66, 1.658, 1.656], "mean_distance_from_Al_to_its_6_nearest_O_Å": [1.945, 1.95, 1.955, 1.959, 1.961]}, "charge_-3": {"change_in_formation_energy_meV": [347, 245, 0, -311, -676], "mean_distance_from_Si_to_its_3_nearest_O_Å": [1.716, 1.71, 1.704, 1.7, 1.695], "mean_distance_from_Al_to_its_6_nearest_O_Å": [1.933, 1.935, 1.937, 1.939, 1.94]}, "(-1/-3)_above_the_valence_band_eV": [5.353, 5.285, 5.193, 5.107, 5.027]}, "uniaxial_stress_along_[1 0 0]": {"strain_%": [-1.0, 0.0, 1.0], "stress_GPa": [-3.36, 0.0, 3.11], "volume_change_per_unit_strain": 0.54, "band_gap_eV": [6.071, 6.085, 6.102], "charge_-1": {"change_in_formation_energy_meV": [78, 0, -107], "mean_distance_from_Si_to_its_4_nearest_O_Å": [1.659, 1.66, 1.661], "mean_distance_from_Al_to_its_6_nearest_O_Å": [1.954, 1.955, 1.954]}, "charge_-3": {"change_in_formation_energy_meV": [6, 0, -36], "mean_distance_from_Si_to_its_3_nearest_O_Å": [1.704, 1.704, 1.705], "mean_distance_from_Al_to_its_6_nearest_O_Å": [1.938, 1.937, 1.936]}, "(-1/-3)_above_the_valence_band_eV": [5.158, 5.193, 5.229]}}, "run_times": ["HSE06 relaxation and search for lower states of the perfect supercell, in the DFT code (144 atoms): 43 s on one H200.", "HSE06 relaxation and search for lower states, in the DFT code, 2 runs (144 atoms): 43 to 54 s each on one H100.", "HSE06 relaxations and searches for lower states under strain of the perfect supercell, in the DFT code, 3 runs (144 atoms): 71 to 142 s each on one H200.", "HSE06 relaxations and searches for lower states under strain, in the DFT code, 2 runs (144 atoms): 274 to 326 s each on one H100.", "DD-r²SCAN relaxation and search for lower states of the perfect supercell, in the DFT code (144 atoms): 57 s on one H100.", "DD-r²SCAN relaxation and search for lower states, in the DFT code, 2 runs (144 atoms): 66 to 105 s each on one H100.", "r²SCAN relaxation and search for lower states of the perfect supercell, in the DFT code (144 atoms): 171 s on 16 vCPUs (AMD EPYC).", "r²SCAN relaxation and search for lower states, in the DFT code, 2 runs (144 atoms): 292 to 722 s each on 16 vCPUs (Intel Xeon)."]}